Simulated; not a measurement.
{"reaction": "TaH(CH3)3Cl + BH3 → TaH2(CH3)3 + BH2Cl", "what": "Exchange of ligands in the gas: Cl on Ta changes places with H on the B of BH3.", "about": "One reaction of two uncharged molecules in the gas. The first is a precursor for atomic layer or chemical vapour deposition, a fragment of one or the product of its earlier exchanges, and the other a co-reactant, etchant, by-product or radical that it may meet. Such reactions run where doses overlap, and are only analogues of those on a surface. The reaction was listed by rule, so the same pair may react faster in another way, and its molecules may never have been made. Each is taken as a monomer, though some, such as BH3 and many of Al's, dimerise. Formulas show which atoms are joined, and no multiple bonds.", "method": {"program": "PySCF 2.15.1, in Gaussian basis sets with density fitting. Elements beyond Kr have scalar-relativistic core potentials, and lighter ones no relativity.", "search": "The learned potential OrbMol-v2 searched each molecule's shapes, conformers and spins. It sought the path from random guesses with the bonds half made, and by drawing the free molecules together, and followed each saddle down on both sides. Isomers of one complex are taken to interconvert freely.", "structures": "The lowest few forms of each molecule and the lowest path's saddles were relaxed in ωB97X-D3(BJ), in def2-TZVP with def2-SVP on C and H. So were that path's intermediates, and the reactants' complex and the deepest one where the potential binds them by over 34 kJ/mol, in one whole spin. That functional also gave the harmonic vibrations (by finite differences), the dipoles, the Mayer bond orders and the Hirshfeld charges, whose free atoms are spherical, spin-restricted Hartree–Fock ones.", "energies": "Single points on those structures in def2-TZVPD, with no counterpoise correction. ωB97M-V is the main method, and each molecule has the spin that is lowest in it. Open shells are unrestricted, and so is a singlet saddle, pair's complex or molecule with a partly filled d shell, where ωB97X-D3(BJ) finds that lower. Those states were tested for stability only in that functional, from which the others start. The d⁰ molecules of Cr, Ru and Os were tested too, unless a doubt says otherwise, but are taken as open shells only where all four functionals prefer that by 8 kJ/mol or more, since exact exchange favours it. Other singlet molecules are restricted and untested. r²SCAN has no exact exchange, and usually puts barriers too low. Spin–orbit coupling is left out, but for the levels of free O, OH and halogen atoms, which are from separate first-order PBE0 runs in our DFT code.", "CCSD(T)": "On restricted Hartree–Fock orbitals with a frozen core, in def2-TZVPP, plus MP2's change on going to def2-QZVPP. It isn't extrapolated to a complete basis. Transition metals' outer s and p shells, and the d shells of Ga to Br and In to I, are correlated in these valence bases with no counterpoise correction, which overbinds their saddles and complexes (by up to 26 kJ/mol, or 39%, in a few tests in MP2).", "thermal_terms": "Ideal gases at 1 bar, of rigid rotors with unscaled harmonic vibrations, each in one conformer. The entropy of modes under about 100 cm⁻¹ is damped by Grimme's formula. All the methods share these terms.", "rates": "Transition-state theory from the free reactants over each saddle, with Eckart's tunnelling. That is in series with their meeting, as hard spheres 5 Å across, and with the products' parting, by detailed balance with such a meeting (or for a single product, with its falling apart at kT/h). They're forward rates, in the limit of high pressure, with any complex in a steady state. An error of 10 kJ/mol changes one eightfold at 300 °C. The shared entropies' error can be tenfold too, and isn't in the spread."}, "known_errors": ["Against measurements on small molecules, ωB97M-V missed three of our five marks. Its reaction enthalpies are off by 7 kJ/mol on average (8%) in 27 cases with no transition metal, which passed, and by 20 (24%) in 14 with one, which missed. Its 16 rates of abstraction are off threefold on average, which passed. Its 12 other rates are off twentyfold, and their changes between like cases by 106%, which missed. The worst are its only two of transition metals: Ti(NMe2)4 with NH3 is ten million times too slow, for no known reason, and Fe(CO)4 with H2, which changes spin, 20,000 times too fast. Its 20 activation energies are off by 7 kJ/mol (42%), which missed. In that order CCSD(T), which lacks that Ti case, is off by 6%, 16%, elevenfold, eightfold and 21%. Four more cases have no calculated rate. Nearly all the rates are of silanes and germanes, and none is of Mo, W, Ru, Rh or Ir, nor of an exchange between centres, a silylation, an addition to an oxo or a transfer of O.", "In 47 random cases with a rate, most of them small, a separate search from other random starts gave one over ten times higher in 1 (2%), by 300,000 times, and over ten times lower in 2.", "DFT refines only the potential's lowest saddle for a stage, unless that fails. "], "molecules": {"TaH(CH3)3Cl": {"spin": "singlet", "reacting_bonds": ["Ta–Cl 2.30 Å, order 1.09"], "charges_e": ["Ta +0.65"], "dipole_D": 1.07, "symmetry_number": 1}, "BH3": {"spin": "singlet", "reacting_bonds": ["B–H 1.20 Å, order 0.98"], "charges_e": ["B +0.18"], "dipole_D": 0.0, "symmetry_number": 6}, "TaH2(CH3)3": {"spin": "singlet", "reacting_bonds": ["Ta–H 1.77 Å, order 0.97"], "charges_e": ["Ta +0.64"], "dipole_D": 2.53, "symmetry_number": 1}, "BH2Cl": {"spin": "singlet", "reacting_bonds": ["B–Cl 1.74 Å, order 1.32"], "charges_e": ["B +0.17"], "dipole_D": 0.64, "symmetry_number": 2}}, "reaction_enthalpy_at_298_K_kJ_mol": {"ωB97M-V": 78.0, "PW6B95-D3(BJ)": 78.7, "PBE0-D3(BJ)": 76.1, "r²SCAN-D4": 80.0, "CCSD(T)": 86.4, "range": "10.3 kJ/mol, 13% of their mean size", "signs": "agree"}, "of_which_zero_point_kJ_mol": -5.3, "reaction_entropy_at_298_K_J_mol_K": 30.8, "ωB97M-V_reaction_free_energy_at_1_bar_kJ_mol": {"100 °C": 66.6, "200 °C": 63.8, "300 °C": 61.0, "400 °C": 58.2}, "paths": [{"whole_spin": "singlet", "tries": 64, "path": "The lowest found. A lower one may exist.", "stages": [{"no_barrier": "On the potential the free reactants can fall together into an intermediate with both the old and the new bonds with no barrier. ωB97X-D3(BJ) single points at 23 places on that approach, from +4 to -82 kJ/mol over those molecules in their lowest spins, show none over 4 kJ/mol, though one between two of them wouldn't show, and that functional and basis tend to bind more than ωB97M-V does."}, {"no_barrier": "On the potential the free products can fall together into an intermediate with both the old and the new bonds with no barrier. ωB97X-D3(BJ) single points at 24 places on that approach, from +3 to -209 kJ/mol over those molecules in their lowest spins, show none over 4 kJ/mol, though one between two of them wouldn't show, and that functional and basis tend to bind more than ωB97M-V does."}], "lowest_complexes_found": [{"what": "the reactants' complex", "enthalpy_over_the_free_reactants_at_298_K_kJ_mol": {"ωB97M-V": -182.5, "PW6B95-D3(BJ)": -195.6, "PBE0-D3(BJ)": -197.3, "r²SCAN-D4": -193.3, "range": "14.8 kJ/mol, 8% of their mean size", "signs": "agree"}, "entropy_at_298_K_J_mol_K": -167.8, "parting": ["Ta–Cl 2.31 Å, order 1.12", "B–H 1.26 Å, order 0.61"], "forming": ["Ta–H 2.02 Å, order 0.32", "B–Cl 3.49 Å, order 0.00"], "other_bonds_between_the_two": ["Ta–B 2.26 Å, order 0.69", "Ta–H 2.09 Å, order 0.28", "H–B 1.25 Å, order 0.66"], "charge_on_the_first_reactants_atoms_e": 0.12}, {"what": "an intermediate with both the old and the new bonds", "enthalpy_over_the_free_reactants_at_298_K_kJ_mol": {"ωB97M-V": -88.3, "PW6B95-D3(BJ)": -97.9, "PBE0-D3(BJ)": -99.5, "r²SCAN-D4": -92.1, "range": "11.2 kJ/mol, 12% of their mean size", "signs": "agree"}, "entropy_at_298_K_J_mol_K": -159.1, "parting": ["Ta–Cl 2.62 Å, order 0.41", "B–H 1.26 Å, order 0.66"], "forming": ["Ta–H 2.03 Å, order 0.30", "B–Cl 1.89 Å, order 0.87"], "other_bonds_between_the_two": ["Ta–B 2.38 Å, order 0.39", "Ta–H 2.18 Å, order 0.22"], "charge_on_the_first_reactants_atoms_e": 0.11}]}], "rates": {"no_saddle": "The methods enter only by the reaction's free energy, so their agreement says nothing of the rate's error.", "°C": [100, 200, 300, 400], "log10_rate_constant_cm3_per_molecule_and_s": {"ωB97M-V": [-18.8, -16.4, -14.9, -13.8], "PW6B95-D3(BJ)": [-18.9, -16.5, -15.0, -13.9], "PBE0-D3(BJ)": [-18.5, -16.2, -14.8, -13.7], "r²SCAN-D4": [-19.1, -16.7, -15.1, -14.0], "CCSD(T)": [-20.0, -17.4, -15.7, -14.5], "range": [1.5, 1.2, 0.9, 0.8]}, "ωB97M-V_log10_chance_per_collision": [-9.6, -7.3, -5.8, -4.8], "ωB97M-V_limited_at_300_°C_by": "the products' parting, so this is only a ceiling, and the need to line up can make the real rate far lower"}, "doubts": ["Some of these results are doubtful; see the notes after them."], "notes_on_the_results": {"doubts": ["At 100 °C and 1 bar a complex's free energy in ωB97M-V is 120 kJ/mol under both the free reactants' and the products'. So once collisions have cooled it the pair can be held there, and the products may come far more slowly than this rate, which counts only free reactants."]}, "run_times": ["search over shapes, conformers and spins, with the learned potential OrbMol-v2, 4 runs (4 to 15 atoms): 12 to 34 s each on 4 vCPUs (AMD EPYC).", "ωB97X-D3(BJ) relaxations and vibrations, and single points in four functionals, in PySCF, 2 runs (15 atoms): 333 to 374 s each on 8 vCPUs (AMD EPYC, Intel Xeon).", "ωB97X-D3(BJ) relaxations and vibrations, and single points in four functionals, in PySCF, 3 runs (4 to 15 atoms): 14 to 465 s each on 4 vCPUs (AMD EPYC).", "search for a reaction's path, with the learned potential OrbMol-v2 (19 atoms): 559 s on 16 vCPUs (AMD EPYC).", "ωB97X-D3(BJ) single points along a path, in PySCF, 2 runs (19 atoms): 379 to 801 s each on 8 vCPUs (AMD EPYC, Intel Xeon).", "ωB97X-D3(BJ) relaxation of a complex, its vibrations, and single points in four functionals, in PySCF, 2 runs (19 atoms): 1,724 to 1,827 s each on 8 vCPUs (Intel Xeon).", "CCSD(T) in a triple-zeta basis, and MP2 in that and a quadruple-zeta one, in PySCF, 2 runs (15 atoms): 625 to 1,866 s each on 16 vCPUs (AMD EPYC, Intel Xeon).", "CCSD(T) in a triple-zeta basis, and MP2 in that and a quadruple-zeta one, in PySCF, 2 runs (4 atoms): 5 to 42 s each on 4 vCPUs (AMD EPYC).", "search for forms with the ligands in other places, with the learned potential OrbMol-v2 (15 atoms): 47 s on 4 vCPUs (AMD EPYC)."]}